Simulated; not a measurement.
{"subject": "Segregation of Mo to the Σ3 (112)[1-10] symmetric tilt boundary of Rh (fcc)", "series": ["Guests at the Σ3 (112)[1-10] symmetric tilt boundary of Rh (fcc), in which the guest changes", "Mo at the grain boundaries of Rh (fcc), in which the boundary changes", "Mo at the Σ3 (112)[1-10] symmetric tilt boundary of fcc metals, in which the host changes"], "method": "Plane-wave PAW r²SCAN, at a cutoff of 450 eV, with no spin–orbit coupling, zero-point energy or entropy. The periodic cell has 128 sites and one guest for every 0.71 nm² of the boundary, 8.5 Å from its images. Its size is fixed, and its second boundary, whose atoms are held, is 12.6 Å away. The learned potential PET-MAD proposed forms at the boundary from 20 starts. r²SCAN relaxed 6 of those forms, mostly the likeliest to be lowest. The perfect crystal, in a cell of 108 sites, was searched likewise. The starts had the guest both on sites and in holes, and an atom that it replaces goes to the perfect crystal. One of the forms at the boundary came instead from our search for this guest's hops. A guest beside a vacancy wasn't tried, and a large one may lie lower there. Relaxations ran to 0.015 eV/Å, looser than the program's default, on 5 k-points with a Gaussian smearing of 0.25 eV. Each energy is a single point on 33 k-points, at a smearing of 0.15 eV, with a search for lower electronic states, extrapolated to no smearing. In those the program solves a few k-points and interpolates to the rest, which isn't its default, and the search's trials take a coarser mesh. The other cells' meshes are about as dense. The other methods are such single points on r²SCAN's lowest structures, scaled to their own volume of Rh: PBEsol (360 eV, lengths × 0.9943) and RPBE (360 eV, lengths × 1.0142). Neighbours are an element's atoms up to 1.25 times as far as its nearest. A segregation energy is a form's energy less that of the guest's lowest form in the perfect crystal, so a negative one means that the boundary binds it. Whether the guest would dissolve or precipitate isn't tested.", "known_errors": "In our tests on 14 cases in metals, twice the area moved the lowest segregation energy by 0.04 eV on average (6% of the mean size, and at most 0.20 eV), and the change in the work of separation by 0.05 eV on average (5% of the mean size, and at most 0.39 eV). Harder searches on other potentials found a form over 0.05 eV lower, in the bulk or at the boundary, in none of 40 random cases, and on the faces in 1 of 40.", "lab_check": "This sort missed its lab check, of segregation energies in metals. Differences between guests' enthalpies in one metal were off by 0.43 eV, or 139% of their measured size. The median of three of our higher-energy boundaries stood for a polycrystal. Ours is the lowest site's energy at 0 K, while a measurement is made hot, and averages over many sites.", "clean_boundary": {"method": "r²SCAN", "crystal": "fcc", "sigma": 3, "disorientation_deg": 60.0, "energy_J_m2": 0.969, "excess_volume_A": 0.21, "work_of_separation_J_m2": 4.25, "roomiest_hole_radius_A": 2.03, "roomiest_hole_radius_in_the_bulk_A": 1.9, "repeat_in_coincidence_cells": 1, "found_by": "A search of 2,551 trials on interatomic potentials, ranked by the learned PET-MAD, varied the grains' slide, the boundary's number of atoms and its repeat, at the crystal's composition. r²SCAN relaxed the lowest candidates, and this is the lowest of those that ended soundly, or the simplest that ties with it."}, "in_the_perfect_crystal": [{"form": "in place of Rh", "r²SCAN": {"site_without_the_guest": {"neighbours": "12 Rh at a mean 2.69 Å", "Voronoi_volume_A3": 13.7}, "guest_to_neighbours_A": {"Rh": [2.67, 2.67, 2.67, 2.67, 2.67, 2.67, 2.67, 2.67, 2.67, 2.67, 2.67, 2.67]}, "guest_Voronoi_volume_A3": 13.5, "largest_move_of_the_host_A": 0.03, "guest_Bader_charge_e": 1.08}}], "at_the_boundary": [{"form": "in place of Rh, 4.3 Å from the plane", "such_places_per_nm2": 11.31, "r²SCAN": {"site_without_the_guest": {"neighbours": "12 Rh at a mean 2.69 Å", "Voronoi_volume_A3": 13.8}, "guest_to_neighbours_A": {"Rh": [2.63, 2.63, 2.63, 2.66, 2.66, 2.68, 2.68, 2.7, 2.7, 2.71, 2.71, 2.74]}, "guest_Voronoi_volume_A3": 13.6, "largest_move_of_the_host_A": 0.03, "guest_Bader_charge_e": 1.09, "segregation_energy_eV": -0.07}}, {"form": "in place of Rh, 1.4 Å from the plane", "such_places_per_nm2": 11.31, "r²SCAN": {"site_without_the_guest": {"neighbours": "11 Rh at a mean 2.65 Å", "Voronoi_volume_A3": 13.8}, "guest_to_neighbours_A": {"Rh": [2.56, 2.56, 2.62, 2.62, 2.62, 2.65, 2.65, 2.68, 2.69, 2.7, 2.7]}, "guest_Voronoi_volume_A3": 13.7, "largest_move_of_the_host_A": 0.05, "guest_Bader_charge_e": 1.06, "segregation_energy_eV": 0.06}}, {"form": "in place of Rh, 2.8 Å from the plane (the tightest site)", "such_places_per_nm2": 11.31, "r²SCAN": {"site_without_the_guest": {"neighbours": "12 Rh at a mean 2.68 Å", "Voronoi_volume_A3": 13.6}, "guest_to_neighbours_A": {"Rh": [2.62, 2.62, 2.63, 2.65, 2.65, 2.66, 2.67, 2.67, 2.71, 2.71, 2.72, 2.72]}, "guest_Voronoi_volume_A3": 13.4, "largest_move_of_the_host_A": 0.04, "guest_Bader_charge_e": 1.07, "segregation_energy_eV": 0.06}}, {"form": "in place of Rh, 3.6 Å from the plane", "such_places_per_nm2": 11.31, "r²SCAN": {"site_without_the_guest": {"neighbours": "12 Rh at a mean 2.69 Å", "Voronoi_volume_A3": 13.7}, "guest_to_neighbours_A": {"Rh": [2.64, 2.64, 2.65, 2.65, 2.66, 2.67, 2.67, 2.67, 2.67, 2.71, 2.71, 2.74]}, "guest_Voronoi_volume_A3": 13.5, "largest_move_of_the_host_A": 0.04, "guest_Bader_charge_e": 1.08, "segregation_energy_eV": 0.1}}, {"form": "in place of Rh, 0.5 Å from the plane", "such_places_per_nm2": 11.31, "r²SCAN": {"site_without_the_guest": {"neighbours": "10 Rh at a mean 2.65 Å", "Voronoi_volume_A3": 14.6}, "guest_to_neighbours_A": {"Rh": [2.58, 2.58, 2.61, 2.61, 2.63, 2.64, 2.64, 2.68, 2.68, 2.71]}, "guest_Voronoi_volume_A3": 14.3, "largest_move_of_the_host_A": 0.04, "guest_Bader_charge_e": 1.07, "segregation_energy_eV": 0.19}}, {"form": "in place of Rh, 2.0 Å from the plane (the roomiest site)", "such_places_per_nm2": 11.31, "r²SCAN": {"site_without_the_guest": {"neighbours": "11 Rh at a mean 2.70 Å", "Voronoi_volume_A3": 14.8}, "guest_to_neighbours_A": {"Rh": [2.63, 2.65, 2.65, 2.66, 2.66, 2.7, 2.7, 2.7, 2.7, 2.73, 2.81]}, "guest_Voronoi_volume_A3": 14.6, "largest_move_of_the_host_A": 0.04, "guest_Bader_charge_e": 1.06, "segregation_energy_eV": 0.26}}], "lowest_form": {"segregation_energy_eV": {"r²SCAN": -0.07, "PBEsol": -0.07, "RPBE": -0.06}, "agreement": "The methods agree on the sign. In r²SCAN, PBEsol and RPBE the boundary binds the guest. They span 0.01 eV, or 14% of the largest."}, "cohesion": {"method": "The cell is parted at the weakest cut that was found for the clean boundary (others may be as weak) by 13 Å of vacuum, with a dipole correction, and relaxed. The change in the work of separation is the guest's energy on the faces less that in its lowest form at the boundary (Rice and Wang's measure), so a positive one strengthens it and a negative one embrittles it. This is ideal brittle parting, with no plasticity, and it matters only as far as the guest gathers there. r²SCAN relaxed 3 of the potential's forms on the faces.", "lab_check": "This sort passed its lab check, of the sign of a guest's effect on cohesion in metals. Most of those measurements are loose, and the size of the change is unchecked.", "with_the_guest_in_its_lowest_form_on_or_just_under_either_face": {"form": "in place of Rh, 2.1 Å beneath the outermost plane of a face", "r²SCAN": {"site_without_the_guest": {"neighbours": "12 Rh at a mean 2.67 Å", "Voronoi_volume_A3": 13.5}, "guest_to_neighbours_A": {"Rh": [2.54, 2.54, 2.62, 2.66, 2.66, 2.68, 2.68, 2.69, 2.71, 2.71, 2.72, 2.72]}, "guest_Voronoi_volume_A3": 13.3, "largest_move_of_the_host_A": 0.04, "guest_Bader_charge_e": 1.12, "change_in_work_function_eV": -0.06, "segregation_energy_eV": -0.2}, "change_in_work_of_separation_eV_per_guest": {"r²SCAN": -0.13, "PBEsol": -0.14, "RPBE": -0.13}, "at_this_coverage": {"r²SCAN": {"J_m2": -0.03, "percent_of_the_clean_work": -0.7}}, "agreement": "The methods agree on the sign. In r²SCAN, PBEsol and RPBE it lowers the work of separation of the boundary. They span 0.01 eV, or 7% of the largest."}, "with_the_guest_left_where_that_cut_finds_it": "That cut misses the guest, which stays 3.6 Å under a face."}, "structure": {"about": "The lowest form at the boundary, relaxed in r²SCAN, in Å, from the guest outwards. The boundary is normal to z.", "cell": [[5.375, 6.583, 0.0], [-5.375, 6.583, 0.0], [0.0, 0.0, 25.238]], "atoms": "Mo 0.00 0.00 0.00; Rh 0.00 2.18 1.47; Rh 1.34 -2.17 0.64; Rh -1.34 -2.17 0.64; Rh 2.66 0.01 -0.04; Rh -2.66 0.01 -0.04; Rh 1.36 0.03 2.31; Rh -1.36 0.03 2.31; Rh 1.34 2.19 -0.84; Rh -1.34 2.19 -0.84; Rh 1.33 0.01 -2.36; Rh -1.33 0.01 -2.36; Rh 0.00 -2.18 -1.65; Rh 0.00 -2.19 2.95; Rh 2.68 2.18 1.49; Rh -2.68 2.18 1.49; Rh -2.68 -2.18 -1.67; Rh 2.68 -2.18 -1.67; Rh 0.00 2.20 -3.17; Rh 2.69 -2.20 2.95; Rh -2.69 -2.20 2.95; Rh 1.34 2.26 3.77; Rh -1.34 2.26 3.77; Rh 0.00 -4.39 1.48; Rh 1.34 4.40 0.65; Rh -1.35 4.40 0.65; Rh 4.03 0.03 2.32; Rh -4.04 0.03 2.32; Rh 1.34 -4.38 -0.85; Rh -1.35 -4.38 -0.85; Rh 4.03 0.01 -2.37; Rh -4.03 0.01 -2.37; Rh 0.00 -0.01 -4.68; Rh 0.00 4.39 -1.65; Rh -2.69 2.20 -3.17; Rh 2.69 2.20 -3.17; Rh 1.34 -2.19 -3.99; Rh -1.34 -2.19 -3.99; Rh 1.34 -1.05 4.83; Rh -1.34 -1.05 4.83; Rh 0.00 4.40 2.96; Rh -2.70 0.00 -4.70; Rh 2.70 0.00 -4.70; Rh 0.00 -4.40 -3.18; Rh 0.00 1.08 5.64; Rh 1.34 -4.32 3.76; Rh -1.35 -4.32 3.76; Rh 1.35 4.39 -3.99; Rh -1.35 4.39 -3.99; Rh -1.34 2.20 -5.51; Rh 1.34 2.20 -5.51; Rh 2.68 1.09 5.64; Rh -2.69 1.09 5.64; Rh 4.03 -1.04 4.83; Rh -4.03 -1.04 4.83; Rh 0.00 -6.57 -0.04; Rh 0.00 -2.22 -6.35; Rh -1.34 0.01 -6.98; Rh 1.34 0.01 -6.98; Rh -1.34 -4.38 -5.51; Rh 1.34 -4.38 -5.51; Rh 1.34 -3.28 6.27; Rh -1.35 -3.28 6.27; Rh 0.00 -1.10 7.12; Rh 1.34 3.31 6.27; Rh -1.34 3.31 6.27; Rh -2.69 -2.22 -6.35; Rh 2.69 -2.22 -6.35; Rh 2.68 -1.10 7.11; Rh -2.69 -1.10 7.11; Rh 0.00 4.37 -6.35; Rh 0.00 -5.49 5.64; Rh -4.03 0.01 -6.98; Rh 4.03 0.01 -6.98; Rh 0.00 6.57 -4.68; Rh 0.00 2.13 -7.79; Rh 1.34 1.11 7.94; Rh -1.35 1.11 7.94; Rh -2.69 2.13 -7.79; Rh 2.69 2.13 -7.79; Rh 0.00 -1.16 -8.86; Rh 4.03 1.10 7.94; Rh -4.03 1.11 7.94; Rh 0.00 -4.45 -7.79; Rh 0.00 5.48 7.11; Rh 0.00 -3.29 8.63; Rh 0.00 3.29 8.63; Rh -2.69 -1.16 -8.86; Rh 2.69 -1.16 -8.86; Rh 1.34 -1.10 9.44; Rh -1.35 -1.10 9.44; Rh 2.69 -3.29 8.63; Rh 2.69 3.29 8.63; Rh -1.34 -3.28 -9.67; Rh 1.34 -3.28 -9.67; Rh 0.00 1.09 10.25; Rh -1.34 3.30 -9.67; Rh 1.34 3.30 -9.67; Rh 4.03 -1.10 9.45; Rh -4.03 -1.10 9.45; Rh 0.00 1.08 -10.30; Rh 0.00 5.43 -8.86; Rh -2.69 1.09 10.25; Rh 2.69 1.09 10.25; Rh -2.69 1.08 -10.30; Rh 2.69 1.08 -10.30; Rh -1.34 -1.09 -11.14; Rh 1.34 -1.09 -11.14; Rh 1.34 -3.29 10.96; Rh -1.34 -3.29 10.96; Rh 1.34 3.29 10.96; Rh -1.34 3.29 10.96; Rh 0.00 -5.49 10.25; Rh 0.00 -5.51 -10.30; Rh 0.00 -1.10 11.76; Rh -4.03 -1.09 -11.14; Rh 4.03 -1.09 -11.14; Rh 2.69 -1.10 11.76; Rh -2.69 -1.10 11.76; Rh 0.00 3.28 -11.97; Rh 0.00 -3.30 -11.97; Rh 1.34 1.09 12.58; Rh -1.34 1.09 12.58; Rh -2.69 3.28 -11.97; Rh 2.69 3.28 -11.97; Rh 0.00 5.49 11.76; Rh -4.03 1.09 12.58; Rh 4.03 1.09 12.58"}, "run_times": ["relaxations with the learned potential PET-MAD, which propose the guest's sites, 3 runs (108 to 128 atoms): 95 to 227 s each on 16 vCPUs (AMD EPYC, Intel Xeon).", "r²SCAN relaxation, 12 runs (108 to 128 atoms): 100 to 964 s each on 8 vCPUs (AMD EPYC, AMD EPYC 9755, Intel Xeon).", "r²SCAN single point, with a search for lower electronic states, in the DFT code, 2 runs (108 to 128 atoms): 33 to 144 s each on one H200.", "r²SCAN single point, with a search for lower electronic states, in the DFT code, 7 runs (108 to 128 atoms): 361 to 1,210 s each on 16 vCPUs (AMD EPYC, Intel Xeon).", "PBEsol stresses of the perfect crystal, for its lattice, in the DFT code (1 atoms): 6 s on 16 vCPUs (AMD EPYC).", "PBEsol single point, with a search for lower electronic states, in the DFT code, 2 runs (108 atoms): 144 to 250 s each on 8 vCPUs (AMD EPYC).", "RPBE stresses of the perfect crystal, for its lattice, in the DFT code (1 atoms): 5 s on 16 vCPUs (AMD EPYC).", "RPBE single point, with a search for lower electronic states, in the DFT code, 2 runs (108 atoms): 247 to 373 s each on 8 vCPUs (AMD EPYC).", "r²SCAN single point, with a search for lower electronic states, in the DFT code, 3 runs (128 atoms): 45 to 178 s each on one H100.", "PBEsol single point, with a search for lower electronic states, in the DFT code, 2 runs (128 atoms): 22 to 27 s each on one H100.", "PBEsol single point, with a search for lower electronic states, in the DFT code (128 atoms): 25 s on one H200.", "RPBE single point, with a search for lower electronic states, in the DFT code, 2 runs (128 atoms): 24 to 32 s each on one H100.", "RPBE single point, with a search for lower electronic states, in the DFT code (128 atoms): 21 s on one H200.", "r²SCAN relaxation (128 atoms): 321 s on 16 vCPUs (AMD EPYC).", "r²SCAN relaxation, 4 runs (128 atoms): 16 to 21 s each on one H100.", "PBEsol single point, with a search for lower electronic states, in the DFT code, 2 runs (128 atoms): 717 to 897 s each on 16 vCPUs (AMD EPYC).", "RPBE single point, with a search for lower electronic states, in the DFT code, 2 runs (128 atoms): 527 to 710 s each on 16 vCPUs (AMD EPYC, Intel Xeon)."]}